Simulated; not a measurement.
{"material": "Pm-3m TlCl(110) on F-43m ZnTe(110)", "family": "junctions of semiconductors and insulators", "design": {"substrate": "ZnTe", "film": "TlCl", "fit": 1}, "method": "One abrupt interface between two stoichiometric slabs in vacuum, at 0 K, with the film strained to the substrate. Indices are on the axes of each space group's standard setting. Each crystal was relaxed beforehand in r²SCAN+rVV10 in VASP. The learned potential PET-MAD ranked its faces and endings, and with D3 chose the arrangement, and but for magnetic metals and some other magnets set the film's thinning and inner displacements and each slab's far face, which DFT holds as they are. r²SCAN+rVV10 in our DFT code (PAW, 480 eV, dipole correction) relaxed up to 6 Å on each side of the interface, and the same atoms of each slab alone, for up to three pairs of endings. The values are those of the pair with the highest work of separation less the cost of its two cuts, which is the potential's less what the bare slabs gain in DFT. Band edges are those of the unstrained bulk crystals in HSE06, plus any spin–orbit shift, lined up by the atoms' potentials in each slab's middle, and followed to the interface along any field there. The spin–orbit shifts of TlCl are HSE06's own, on that build. They're how far the whole zone's edges move, against the mean potential, when the coupling is turned on. The spin–orbit shifts of ZnTe are from r²SCAN in VASP.", "check_against_measurements": {"summary": "The valence offsets were compared with published measurements on 103 pairs, whatever face was measured, and the conduction offsets on 40, many of them derived from measured gaps. They were 0.91 and 0.93 eV off (root mean square). Half of the valence offsets were within 0.38 eV, but 19 missed by over 1 eV, and the worst by 3.9 eV. Sorted afterwards, those with a face that is said to be made neutral by a partly filled plane, or with a warning of a field, did no better than predicting no change, and those with a gap of over 6 eV were about 1.2 eV off. The work and the dipole are unchecked. About a fifth of the library was added after this comparison: most of its magnets, ordered alloys and semimetals, every crystal of over 24 atoms, and those with Pr, Nd or a noble gas.", "properties": {"valence offset": {"bar": "missed, with a mean error in a change of 0.92 eV, against a bar of 0.35 and 1.76 for predicting no change", "least_change_taken_as_resolved": "0.95 eV"}, "conduction offset": {"bar": "missed, with a mean error in a change of 0.70 eV, against a bar of 0.35 and 1.42 for predicting no change", "least_change_taken_as_resolved": "0.95 eV"}}}, "known_limit": "Our DFT code often warns that a k-mesh, which is shifted off Γ, lacks the crystal's symmetry. For 107 bulk crystals with that warning, the HSE06 gaps were within 0.1 eV of VASP's. Its effect on the slabs is untested.", "warnings": ["Nothing tests how far the two crystals would react in time, or whether this interface could be grown. Other faces, endings or oxygen contents can give very different values."], "caution": "Some of these results are doubtful; see the notes after them.", "substrate": {"formula": "ZnTe", "space_group": "F-43m", "lattice_lengths_A": [6.085, 6.085, 6.085], "face": "(110)", "cells_in_the_ending": 1, "outer_planes_before_relaxing": "ZnTe, ZnTe at 2.2 Å", "on_the_relaxed_bare_face": "each element's outermost atom lies at a depth of 0.0 Å for Te and 0.7 Å for Zn", "hse06_gap_eV": 2.03, "r2scan_rvv10_gap_without_spin_orbit_coupling_eV": 1.83, "spin_orbit_coupling_included": true, "bare_ionisation_energy_eV": 5.37, "bare_electron_affinity_eV": 3.34}, "film": {"formula": "TlCl", "space_group": "Pm-3m", "lattice_lengths_A": [3.796, 3.796, 3.796], "face": "(110)", "cells_in_the_ending": 1, "outer_planes_before_relaxing": "TlCl, TlCl at 2.7 Å", "on_the_relaxed_bare_face": "each element's outermost atom lies at a depth of 0.0 Å for Tl and 0.0 Å for Cl", "note": "The lattice lengths are the unstrained crystal's, and the bare levels the strained film's.", "hse06_gap_eV": 2.22, "r2scan_rvv10_gap_without_spin_orbit_coupling_eV": 2.37, "spin_orbit_coupling_included": true, "bare_ionisation_energy_eV": 5.98, "bare_electron_affinity_eV": 3.76}, "fit": "4 cells of TlCl(110) on 3 of ZnTe(110), with [001] along [1-1-2], in 78.6 Å² and 110 atoms; the film is strained by −1.8% and −1.8% in the plane and +1.8% along its normal", "values": {"valence_offset_eV": -1.02, "conduction_offset_eV": -0.83, "work_of_separation_J_per_m2": 0.29, "shortest_distance_across_A": 2.34, "interface_dipole_eV": -0.4, "alignment": "staggered (type II), with the lower conduction edge in TlCl and the higher valence edge in ZnTe"}, "standard_errors": {}, "definitions": {"valence_offset_eV": "The film's valence edge less the substrate's.", "conduction_offset_eV": "The film's conduction edge less the substrate's.", "work_of_separation_J_per_m2": "The energy to part the interface into two relaxed slabs, with the film still strained.", "shortest_distance_across_A": "The shortest distance between an atom of the substrate and one of the film.", "interface_dipole_eV": "How far joining raises the film's levels against the substrate's, from where a common vacuum level puts them."}, "search": ["the learned potential PET-MAD, with D3's dispersion, relaxed 32 placings, and has a work of separation of 0.30 J/m² for this one", "ZnTe ends, before relaxing and in one cell of its face, in ZnTe, ZnTe at 2.2 Å", "TlCl ends, before relaxing and in one cell of its face, in TlCl, TlCl at 2.7 Å"], "other_endings": [], "bonding": "shortest distance across 2.34 Å (Cl–Zn, the film's atom first); contacts within 1.17 times their covalent radii and 0.7 Å of both atoms' shortest: Cl–Zn 1.3 per nm² at 2.34 Å", "structure": {"cell_A": [[4.303, 6.085, 0.0], [-8.606, 6.085, 0.0], [0.0, 0.0, 50.4]], "symbols": "Zn Te Zn Te Zn Te Zn Te Zn Te Zn Te Zn Te Zn Te Zn Te Zn Te Zn Te Zn Te Zn Te Zn Te Zn Te Zn Te Zn Te Zn Te Zn Te Zn Te Zn Te Zn Te Zn Te Zn Te Zn Te Zn Te Zn Te Tl Cl Tl Cl Tl Cl Tl Cl Tl Cl Tl Cl Tl Cl Tl Cl Tl Cl Tl Cl Tl Cl Tl Cl Tl Cl Tl Cl Tl Cl Tl Cl Tl Cl Tl Cl Tl Cl Tl Cl Tl Cl Tl Cl Tl Cl Tl Cl Tl Cl Tl Cl Tl Cl Tl Cl", "substrate_atoms": 54, "positions_from_the_learned_potential_A": [[-4.31, 5.62, 7.32], [-2.15, 10.49, 6.59], [-2.15, 9.14, 8.85], [-4.31, 7.61, 8.96], [-4.3, 12.16, 11.11], [-2.15, 10.63, 11.06], [-2.15, 9.13, 13.23], [-4.3, 7.61, 13.23], [-4.3, 6.09, 15.38], [-2.15, 10.65, 15.38], [-2.15, 9.13, 17.53], [-4.3, 7.61, 17.53], [-4.31, 6.08, 19.66], [-2.15, 10.64, 19.7], [-2.12, 9.1, 21.85], [-4.32, 7.62, 21.82], [-4.31, 5.62, 23.45], [-2.17, 10.49, 24.11], [-4.31, 11.7, 7.32], [2.15, 4.4, 6.59], [2.15, 3.06, 8.85], [-0.0, 1.53, 8.96], [0.0, 6.07, 11.11], [2.15, 4.55, 11.06], [-6.45, 9.13, 13.23], [-0.0, 1.52, 13.23], [0.0, 0.0, 15.38], [2.15, 4.56, 15.38], [2.15, 3.04, 17.53], [-0.0, 1.52, 17.53], [-4.3, 12.16, 19.66], [2.15, 4.55, 19.69], [2.12, 3.08, 21.89], [-0.01, 1.54, 21.81], [-4.33, 11.74, 23.48], [2.12, 4.45, 24.12], [-0.01, 5.62, 7.32], [-2.15, 4.4, 6.59], [-2.15, 3.06, 8.85], [-0.0, 7.61, 8.96], [-4.3, 6.07, 11.11], [-2.15, 4.55, 11.06], [-2.15, 3.04, 13.23], [0.0, 7.61, 13.23], [-0.0, 6.09, 15.38], [-2.15, 4.56, 15.38], [-2.15, 3.04, 17.53], [-0.0, 7.61, 17.53], [0.01, 6.09, 19.68], [-2.15, 4.58, 19.66], [-2.16, 3.1, 21.84], [0.03, 7.61, 21.82], [0.02, 6.06, 23.94], [-2.1, 4.48, 24.05], [1.05, 4.58, 43.81], [-4.33, 10.67, 43.76], [-5.4, 9.15, 41.11], [2.13, 6.11, 41.16], [1.05, 4.59, 38.34], [-4.33, 10.67, 38.34], [-5.4, 9.15, 35.61], [2.13, 6.11, 35.61], [1.05, 4.59, 32.88], [-4.33, 10.67, 32.88], [-5.34, 9.07, 30.16], [2.07, 6.13, 30.07], [1.2, 4.52, 27.51], [-4.34, 10.87, 27.39], [-3.25, 7.63, 43.81], [-0.03, 7.63, 43.76], [-1.09, 6.11, 41.11], [-2.17, 9.15, 41.16], [-3.25, 7.63, 38.34], [-0.02, 7.63, 38.34], [-1.1, 6.11, 35.61], [-2.17, 9.15, 35.61], [-3.25, 7.63, 32.88], [-0.02, 7.63, 32.88], [-1.2, 6.07, 30.13], [-2.16, 9.03, 29.73], [-3.39, 8.14, 26.8], [0.03, 7.35, 25.9], [-1.1, 1.54, 43.81], [-6.49, 7.63, 43.76], [-7.55, 6.11, 41.11], [-0.02, 3.07, 41.16], [-1.1, 1.54, 38.34], [-6.48, 7.63, 38.34], [-7.55, 6.11, 35.61], [-0.02, 3.07, 35.61], [-1.1, 1.54, 32.88], [-6.48, 7.63, 32.88], [-7.72, 6.19, 29.97], [0.01, 3.07, 30.22], [-1.33, 1.97, 26.26], [-6.37, 7.69, 27.39], [-5.4, 4.58, 43.81], [-2.18, 4.59, 43.76], [-3.25, 3.07, 41.11], [-4.32, 6.11, 41.16], [-5.4, 4.59, 38.34], [-2.17, 4.59, 38.34], [-3.25, 3.07, 35.61], [-4.33, 6.11, 35.61], [-5.4, 4.59, 32.88], [-2.17, 4.59, 32.88], [-3.18, 3.0, 30.22], [-4.36, 6.07, 30.19], [-5.29, 4.83, 27.49], [-2.19, 4.45, 27.67]], "relaxed_positions_A": [[-4.31, 5.62, 7.32], [-2.15, 10.49, 6.59], [-2.15, 9.14, 8.85], [-4.31, 7.61, 8.96], [-4.3, 12.16, 11.11], [-2.15, 10.63, 11.06], [-2.15, 9.13, 13.23], [-4.3, 7.61, 13.23], [-4.3, 6.09, 15.38], [-2.15, 10.65, 15.38], [-2.15, 9.13, 17.53], [-4.3, 7.61, 17.53], [-4.31, 6.08, 19.67], [-2.16, 10.63, 19.7], [-2.12, 9.11, 21.87], [-4.32, 7.63, 21.82], [-4.31, 5.63, 23.45], [-2.17, 10.49, 24.12], [-4.31, 11.7, 7.32], [2.15, 4.4, 6.59], [2.15, 3.06, 8.85], [-0.0, 1.53, 8.96], [0.0, 6.07, 11.11], [2.15, 4.55, 11.06], [-6.45, 9.13, 13.23], [0.0, 1.52, 13.23], [0.0, 0.0, 15.38], [2.15, 4.56, 15.38], [2.15, 3.04, 17.53], [0.0, 1.52, 17.53], [-4.31, 12.16, 19.67], [2.15, 4.55, 19.69], [2.12, 3.09, 21.9], [-0.02, 1.54, 21.82], [-4.32, 11.74, 23.5], [2.12, 4.44, 24.13], [-0.01, 5.62, 7.32], [-2.15, 4.4, 6.59], [-2.15, 3.06, 8.85], [-0.0, 7.61, 8.96], [-4.3, 6.07, 11.11], [-2.15, 4.55, 11.06], [-2.15, 3.04, 13.23], [0.0, 7.61, 13.23], [0.0, 6.09, 15.38], [-2.15, 4.56, 15.38], [-2.15, 3.04, 17.53], [0.0, 7.61, 17.53], [0.01, 6.09, 19.69], [-2.15, 4.57, 19.67], [-2.16, 3.11, 21.86], [0.03, 7.61, 21.83], [0.02, 6.05, 23.95], [-2.11, 4.48, 24.07], [1.05, 4.57, 43.76], [-4.34, 10.66, 43.71], [-5.4, 9.14, 41.06], [2.13, 6.1, 41.11], [1.05, 4.57, 38.29], [-4.33, 10.66, 38.29], [-5.4, 9.14, 35.56], [2.13, 6.1, 35.56], [1.05, 4.57, 32.83], [-4.33, 10.66, 32.83], [-5.34, 9.09, 30.14], [2.08, 6.13, 30.03], [1.19, 4.52, 27.52], [-4.34, 10.85, 27.38], [-3.26, 7.61, 43.76], [-0.03, 7.62, 43.71], [-1.1, 6.1, 41.06], [-2.18, 9.14, 41.11], [-3.25, 7.62, 38.29], [-0.03, 7.62, 38.29], [-1.1, 6.1, 35.56], [-2.18, 9.14, 35.56], [-3.25, 7.62, 32.83], [-0.03, 7.62, 32.83], [-1.18, 6.07, 30.11], [-2.16, 9.04, 29.73], [-3.4, 8.13, 26.85], [0.05, 7.35, 25.9], [-1.1, 1.53, 43.76], [-6.49, 7.62, 43.71], [-7.55, 6.1, 41.06], [-0.02, 3.05, 41.11], [-1.1, 1.53, 38.29], [-6.48, 7.62, 38.29], [-7.56, 6.1, 35.56], [-0.03, 3.05, 35.56], [-1.1, 1.53, 32.83], [-6.48, 7.62, 32.83], [-7.71, 6.19, 29.96], [0.0, 3.05, 30.18], [-1.33, 1.97, 26.29], [-6.36, 7.68, 27.38], [-5.41, 4.57, 43.76], [-2.19, 4.57, 43.71], [-3.25, 3.06, 41.06], [-4.33, 6.1, 41.11], [-5.4, 4.57, 38.29], [-2.18, 4.57, 38.29], [-3.25, 3.05, 35.56], [-4.33, 6.1, 35.56], [-5.4, 4.57, 32.83], [-2.18, 4.57, 32.83], [-3.19, 3.0, 30.19], [-4.35, 6.08, 30.16], [-5.29, 4.81, 27.5], [-2.19, 4.45, 27.66]], "largest_force_eV_per_A": 0.042}, "notes_on_the_results": {"warnings": ["The joined cell has rearranged, moving an atom of Cl in TlCl by 1.5 Å, and another search could end elsewhere.", "The comparison with measurements had no search of the whole zone, and took every spin–orbit shift from r²SCAN, so it doesn't test how the edges of TlCl are found here."]}, "run_times": ["structure search with the learned potential PET-MAD and D3 (110 atoms): 144 s on 16 vCPUs (AMD EPYC).", "r²SCAN+rVV10 potentials and edges of a bulk crystal in our DFT code, 2 runs (2 atoms): 4 s each on 16 vCPUs (AMD EPYC).", "HSE06 band edges of a bulk crystal in our DFT code, 2 runs (2 atoms): 4 to 26 s each on 16 vCPUs (AMD EPYC, Intel Xeon).", "r²SCAN+rVV10 relaxation of a slab in our DFT code, 3 runs (54 to 110 atoms): 30 to 190 s each on 16 vCPUs (Intel Xeon).", "r²SCAN+rVV10 single point of a slab in our DFT code, 3 runs (54 to 110 atoms): 48 to 217 s each on 16 vCPUs (Intel Xeon).", "HSE06 band edges of ZnTe, at listed points and over the zone, in our DFT code (2 atoms): 11 s on 16 vCPUs (Intel Xeon).", "HSE06 band edges of TlCl, at listed points and over the zone, in our DFT code (2 atoms): 6 s on 16 vCPUs (AMD EPYC).", "HSE06 band edges of TlCl over the zone, without and with spin–orbit coupling, each started from r²SCAN, in our DFT code (2 atoms): 19 s on 16 vCPUs (Intel Xeon)."]}